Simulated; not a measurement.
{"series": "Local modes of v_N–H_i in bulk hexagonal BN, by charge", "what_changes": "the charge", "about": "These values are gathered from the members' own records, and the series may have further members that aren't given here. A pair of members is compared in the methods that have both. The methods disagree on it if two put it in opposite orders, each by more than any stated margin, and it's otherwise too close to tell if one is within that margin. Signs are counted likewise. A percentage is null where the mean size is within the margin. Agreement between methods doesn't show that they're right.", "quantities": [{"quantity": "the harmonic wavenumber of the highest local vibrational mode of the defect's light atoms and their neighbours, in cm⁻¹", "methods_and_checks": ["Plane-wave PAW DFT in VASP, by finite displacements, in cells of 64 to 224 sites. Each method relaxes the defect itself, on one fixed lattice. A mode counts as local only outside the host's phonon bands, so a defect with none may still vibrate faster than one whose mode lies in a gap between them. Another method's value is for the mode that is highest in r²SCAN, though it may not be that method's own highest. It's r²SCAN's value times their ratio, which may be from a smaller cell or fewer k-points. A small v is a vacancy. For modes of H, r²SCAN passed a check against 43 measured lines, mostly stretches, in Si, Ge, III–V and II–VI compounds and oxides. Taking the anharmonic fundamental where one is given, it was 3.3% off on average and 12% at worst, and its changes between defects in one host were 15% off, with the right sign in all 61 that were over 3%. Ten of those stretches have only a harmonic value, which was 5% too high on average. With the same anharmonic shifts, HSE06 was about 4% off (mostly too high), PBEsol 6% (mostly too low) and RPBE 3%."], "members": [{"member": "-1", "note": "In r²SCAN it lies 80% above the host's phonon bands. The light atom with the largest share is H (92%), which is nearest to B at 1.17 Å.", "r²SCAN": 2767.0, "HSE06": 2777.0, "PBEsol": 2631.0, "RPBE": 2721.0}, {"member": "0", "note": "In r²SCAN it lies 74% above the host's phonon bands. The light atom with the largest share is H (92%), which is nearest to B at 1.18 Å.", "r²SCAN": 2679.0, "HSE06": 2701.0, "PBEsol": 2548.0, "RPBE": 2634.0}], "agreement": {"margin": 10.0, "all methods": {"on_each_member's_sign": {"agree": 2, "disagree": 0}, "on_each_pair's_order": {"agree": 1, "disagree": 0}}, "HSE06 against r²SCAN": {"on_each_member's_sign": {"agree": 2, "disagree": 0}, "on_each_pair's_order": {"agree": 1, "disagree": 0}, "mean_difference": 16.0, "mean_absolute_difference_as_percent_of_the_mean_size": 0.6, "mean_absolute_difference_in_changes_between_members_as_percent_of_their_mean_size": 13.6}, "PBEsol against r²SCAN": {"on_each_member's_sign": {"agree": 2, "disagree": 0}, "on_each_pair's_order": {"agree": 1, "disagree": 0}, "mean_difference": -134.0, "mean_absolute_difference_as_percent_of_the_mean_size": 4.9, "mean_absolute_difference_in_changes_between_members_as_percent_of_their_mean_size": 5.7}, "RPBE against r²SCAN": {"on_each_member's_sign": {"agree": 2, "disagree": 0}, "on_each_pair's_order": {"agree": 1, "disagree": 0}, "mean_difference": -45.5, "mean_absolute_difference_as_percent_of_the_mean_size": 1.7, "mean_absolute_difference_in_changes_between_members_as_percent_of_their_mean_size": 1.1}}}]}